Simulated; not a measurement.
{"formula": "HfO(SO4)", "space_group": "Pnma", "property": "band gap", "method": {"name": "HSE06, without phonons or spin–orbit coupling, but for the values that name the coupling", "program": "dft"}, "notes": ["The change that spin–orbit coupling makes to the gap is from HSE06 made self-consistent with it."], "values": {"band_gap_eV": 5.93, "gap_type": "direct", "valence_top_at": "Γ", "conduction_bottom_at": "Γ", "least_direct_gap_eV": 5.93, "band_gap_with_spin_orbit_eV": 5.88, "least_direct_gap_with_spin_orbit_eV": 5.88}, "structure": {"cell": {"a": 11.591, "b": 5.527, "c": 6.923}, "sites": [["Hf", "4c", 0.0606, 0.25, 0.1619], ["S", "4c", 0.3461, 0.25, 0.9737], ["O", "4a", 0, 0, 0], ["O", "4c", 0.2247, 0.25, 0.037], ["O", "4c", 0.4191, 0.25, 0.1483], ["O", "8d", 0.1323, 0.5304, 0.3617]], "relaxed_in": "r²SCAN", "starting_structure": "a guess, made by putting other elements into another crystal's structure, and relaxing or resizing it with learned potentials"}, "ground_state": {"method": "r²SCAN", "program": "dft", "energy_above_hull_meV_per_atom": 8, "band_gap_eV": 4.82, "band_gap_with_spin_orbit_eV": 4.75, "magnetic_order": "none"}, "notes_on_the_results": {"on_the_method": {"known_error": "In our tests on crystals other than halides to which it gave 4 to 6 eV, HSE06 missed 14 measured band gaps by 0.4 eV on average, nearly always too narrow, and 28 edges of absorption by as much, either way."}}, "run_times": {"this_property": ["HSE06 single point with band energies (28 atoms, 18 k-points, bands at 5 k-points): 45 s on 16 vCPUs (AMD EPYC).", "HSE06 single point (28 atoms, 8 k-points): 18 s on 16 vCPUs (AMD EPYC).", "HSE06+SOC single point (28 atoms, 8 k-points): 84 s on 16 vCPUs (AMD EPYC).", "Together these used 39 vCPU-minutes."]}}